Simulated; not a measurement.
{"subject": "Diffusion of Cl along the Σ3 (110) twist boundary of Mo (bcc)", "series": ["Solutes and the host's own atoms diffusing along the Σ3 (110) twist boundary of Mo (bcc), in which the moving element changes", "Diffusion of Cl along grain boundaries of Mo (bcc), in which the boundary changes", "Diffusion of Cl along the Σ3 (110) twist boundary of metals, in which the host changes"], "method": "Plane-wave PAW r²SCAN, at a cutoff of 450 eV, with no spin–orbit coupling, zero-point energy, tunnelling or entropy. The periodic cell has 156 sites and one defect, 9.5 Å from its images. Its size is fixed, as are the atoms at its second boundary, 15.6 Å away on one side and 13.5 Å on the other side. The perfect crystal's cell has 128 sites, and meshes that are about as dense. A learned potential proposed the defect's forms and the hops between them, some of several atoms at once, within about 4.5 Å of the boundary. An optimiser of ours then relaxed on r²SCAN's forces the forms that might be lowest, and the forms and saddles of the lowest routes, aiming at 0.03 eV/Å, on 4 k-points and with a Gaussian smearing of 0.25 eV. Those runs had no spin. It passed by those of the host's hops that the potential, corrected by the case's DFT results, put about 0.3 eV or more under their route's top. Hops in which atoms pass from site to site in a ring round the cell were left out. Each relaxed hop was traced from end to end, in steps that move no atom by more than about 1 Å, so a short one may have no points but its ends and its top. No frequencies were calculated. Each energy is a single point on 23 k-points, with a search for lower electronic states, extrapolated from a smearing of 0.15 eV. There the program solves a few k-points and interpolates to the rest, and the search's trials take a coarser mesh. The other methods are such single points on r²SCAN's deciding structures, on 23 k-points, scaled to their own volume of Mo: PBEsol (390 eV, lengths × 0.9932) and RPBE (390 eV, lengths × 1.008). Lengths, charges and moments are r²SCAN's. A route is a chain of hops that carries Cl on without end, at least partly along the named direction, and its migration barrier is its highest point over that defect's lowest form. A guest and its vacancy or extra atom travel together, within about half the cell's width, so routes on which they part are left out. Each activation energy counts from the lowest state in its own cell, so where the boundary binds the mover it can have a higher one than the crystal and still carry more. An activation energy adds the cost of forming that defect from the lowest state of Cl in the same cell, with the host's atoms taken from or given to the perfect crystal.", "known_errors": "In random cases without a gap, a second search, twice as hard and on another potential, changed the easiest direction's value by 0.03 eV on average (2% of the mean value), and by over 0.1 eV in 4 of 32, and the other direction's by 0.02 eV on average (1% of the mean value), and by over 0.1 eV in 3 of 32. In tests, mostly of metals' grain boundaries, a new search in a cell of about twice the area changed the easiest direction's value by 0.15 eV on average (8% of the mean value), and by over 0.1 eV in 7 of 12, and the other direction's by 0.13 eV on average (6% of the mean value), and by over 0.1 eV in 3 of 11. One ordered boundary or interface at 0 K isn't a real one, which is more disordered and has many routes.", "lab_check": "This sort missed its lab check, of activation energies in metals. Differences between guests in one metal were off by 0.41 eV, or 148% of their measured size. Differences between metals' self-diffusion were off by 0.50 eV, or 54% of their measured size. Most guests' measurements are of the triple product, which includes segregation, and were compared with the route's top over the guest in the perfect crystal. The median of three of our higher-energy boundaries stood for a polycrystal. Each was taken in its easiest direction, though a real polycrystal needs the harder ones too.", "clean_boundary": {"method": "r²SCAN", "crystal": "bcc", "sigma": 3, "disorientation_deg": 60.0, "energy_J_m2": 0.673, "excess_volume_A": 0.07, "work_of_separation_J_m2": 5.39, "roomiest_hole_radius_A": 1.93, "roomiest_hole_radius_in_the_bulk_A": 1.76, "repeat_in_coincidence_cells": 1, "found_by": "A search of 2,604 trials on interatomic potentials, ranked by the learned PET-MAD, varied the grains' slide, the boundary's number of atoms and its repeat, at the crystal's composition. r²SCAN relaxed the lowest candidates, and this is the lowest of those that ended soundly, or the simplest that ties with it."}, "doubts": ["Some of these results are doubtful; see the notes after them."], "in_the_perfect_crystal": [{"defect": "Cl on a site", "searched": {"PET-MAD": {"starts": 5, "forms": 1}, "r²SCAN": {"forms": 1}}, "forms": [{"form": "A", "Cl": {"neighbours_A": {"Mo": [2.49, 2.49, 2.49, 2.49]}, "next_atom_beyond_those_A": 2.77, "Voronoi_volume_A3": 15.7, "from_the_nearest_Mo_site_A": 0.47, "Bader_charge_e": -0.8}, "over_the_lowest_form_eV": {"r²SCAN": 0.0}}], "lowest_form_over_the_lowest_state_of_Cl_here_eV": {"r²SCAN": 0.0, "PBEsol": 0.0, "RPBE": 0.0}}, {"defect": "Cl in place of Mo, with one Mo vacancy", "not_calculated": "The learned potential put this defect's forms, and any routes that it found, over 1 eV above another's."}, {"defect": "Cl as an interstitial, or on a site beside an interstitial Mo atom", "searched": {"PET-MAD": {"starts": 42, "forms": 2, "paths": 99}, "r²SCAN": {"forms": 2, "paths": 4, "further_tops_looked_at": 4}}, "forms": [{"form": "A", "Cl": {"neighbours_A": {"Mo": [2.17, 2.17, 2.17, 2.17]}, "next_atom_beyond_those_A": 2.86, "Voronoi_volume_A3": 12.3, "from_the_nearest_Mo_site_A": 1.76, "Bader_charge_e": -0.99}, "over_the_lowest_form_eV": {"r²SCAN": 0.0}}], "lowest_form_over_the_lowest_state_of_Cl_here_eV": {"r²SCAN": 2.98, "PBEsol": 3.1, "RPBE": 2.92}, "main_hops": [{"hop": 1, "between_forms": ["A", "A"], "atoms_that_move_A": [["Cl", 1.11]], "Cl_at_the_top": {"neighbours_A": {"Mo": [2.15, 2.15, 2.17, 2.38, 2.4]}, "next_atom_beyond_those_A": 2.9, "Voronoi_volume_A3": 12.5, "Bader_charge_e": -0.99}, "top_over_its_two_ends_eV": {"r²SCAN": [0.09, 0.09]}, "top_over_the_lowest_form_eV": {"r²SCAN": 0.09}}], "lowest_route_in_any_direction": {"hops_in_a_repeat": 3, "repeat_A": 2.74, "highest_hop": 1, "migration_barrier_eV": {"r²SCAN": 0.09, "PBEsol": 0.06, "RPBE": 0.08}}}], "at_the_boundary": [{"defect": "Cl on a site", "searched": {"PET-MAD": {"starts": 28, "forms": 13}, "r²SCAN": {"forms": 5}}, "forms": [{"form": "A", "Cl": {"height_A": 0.82, "neighbours_A": {"Mo": [2.45, 2.45, 2.49, 2.56, 2.82, 3.01, 3.02]}, "next_atom_beyond_those_A": 3.07, "Voronoi_volume_A3": 15.9, "from_the_nearest_Mo_site_A": 0.48, "Bader_charge_e": -0.8}, "over_the_lowest_form_eV": {"r²SCAN": 0.0}}, {"form": "B", "Cl": {"height_A": 0.85, "neighbours_A": {"Mo": [2.44, 2.45, 2.49, 2.55]}, "next_atom_beyond_those_A": 2.86, "Voronoi_volume_A3": 16.0, "from_the_nearest_Mo_site_A": 0.47, "Bader_charge_e": -0.8}, "over_the_lowest_form_eV": {"r²SCAN": 0.04}}, {"form": "C", "Cl": {"height_A": 0.85, "neighbours_A": {"Mo": [2.43, 2.45, 2.47, 2.55]}, "next_atom_beyond_those_A": 2.92, "Voronoi_volume_A3": 16.0, "from_the_nearest_Mo_site_A": 0.51, "Bader_charge_e": -0.8}, "over_the_lowest_form_eV": {"r²SCAN": 0.1}}], "lowest_form_over_the_lowest_state_of_Cl_here_eV": {"r²SCAN": 0.0, "PBEsol": 0.0, "RPBE": 0.0}}, {"defect": "Cl in place of Mo, with one Mo vacancy", "searched": {"PET-MAD": {"starts": 292, "forms": 219, "paths": 1228}, "r²SCAN": {"forms": 28, "paths": 18, "further_tops_looked_at": 7}}, "forms": [{"form": "A", "Cl": {"height_A": 1.03, "neighbours_A": {"Mo": [2.58, 2.61, 2.62, 2.65, 2.7, 2.7]}, "next_atom_beyond_those_A": 3.34, "Voronoi_volume_A3": 19.2, "from_the_nearest_Mo_site_A": 1.34, "Bader_charge_e": -0.76}, "emptiest_Mo_site_before_it_was_emptied": {"height_A": 1.18, "neighbours_A": {"Mo": [2.7, 2.7, 2.7, 2.71, 2.73, 2.73, 2.75, 2.8, 3.12, 3.14, 3.14, 3.15, 3.16]}, "next_atom_beyond_those_A": 3.79, "Voronoi_volume_A3": 15.8}, "nearest_atom_to_that_site_now_A": 1.38, "Cl_to_that_A": 1.38, "over_the_lowest_form_eV": {"r²SCAN": 0.0}}, {"form": "B", "Cl": {"height_A": 1.05, "neighbours_A": {"Mo": [2.55, 2.61, 2.61, 2.64, 2.7, 2.73]}, "next_atom_beyond_those_A": 3.32, "Voronoi_volume_A3": 19.2, "from_the_nearest_Mo_site_A": 1.31, "Bader_charge_e": -0.76}, "emptiest_Mo_site_before_it_was_emptied": {"height_A": 1.19, "neighbours_A": {"Mo": [2.7, 2.7, 2.71, 2.71, 2.73, 2.73, 2.75, 2.8, 3.12, 3.14, 3.14, 3.15, 3.16]}, "next_atom_beyond_those_A": 3.8, "Voronoi_volume_A3": 15.8}, "nearest_atom_to_that_site_now_A": 1.42, "Cl_to_that_A": 1.42, "over_the_lowest_form_eV": {"r²SCAN": 0.02}}, {"form": "C", "Cl": {"height_A": 0.82, "neighbours_A": {"Mo": [2.54, 2.55, 2.56, 2.62, 2.78, 2.81, 2.97]}, "next_atom_beyond_those_A": 3.4, "Voronoi_volume_A3": 19.0, "from_the_nearest_Mo_site_A": 1.38, "Bader_charge_e": -0.76}, "emptiest_Mo_site_before_it_was_emptied": {"height_A": 1.18, "neighbours_A": {"Mo": [2.7, 2.7, 2.7, 2.71, 2.73, 2.73, 2.75, 2.8, 3.12, 3.14, 3.14, 3.15, 3.16]}, "next_atom_beyond_those_A": 3.79, "Voronoi_volume_A3": 15.8}, "nearest_atom_to_that_site_now_A": 1.47, "Cl_to_that_A": 1.47, "over_the_lowest_form_eV": {"r²SCAN": 0.02}}, {"form": "D", "Cl": {"height_A": 0.01, "neighbours_A": {"Mo": [2.35, 2.35, 2.52, 2.53]}, "next_atom_beyond_those_A": 3.3, "Voronoi_volume_A3": 19.8, "from_the_nearest_Mo_site_A": 1.44, "Bader_charge_e": -0.72}, "emptiest_Mo_site_before_it_was_emptied": {"height_A": 1.19, "neighbours_A": {"Mo": [2.7, 2.7, 2.71, 2.71, 2.73, 2.73, 2.75, 2.8, 3.12, 3.14, 3.14, 3.15, 3.16]}, "next_atom_beyond_those_A": 3.8, "Voronoi_volume_A3": 15.8}, "nearest_atom_to_that_site_now_A": 1.5, "Cl_to_that_A": 1.5, "over_the_lowest_form_eV": {"r²SCAN": 0.25}}, {"form": "E", "Cl": {"height_A": 1.09, "neighbours_A": {"Mo": [2.31, 2.32, 2.32, 2.36]}, "next_atom_beyond_those_A": 3.51, "Voronoi_volume_A3": 18.7, "from_the_nearest_Mo_site_A": 1.56, "Bader_charge_e": -0.8}, "emptiest_Mo_site_before_it_was_emptied": {"height_A": 1.18, "neighbours_A": {"Mo": [2.7, 2.7, 2.7, 2.71, 2.73, 2.73, 2.75, 2.8, 3.12, 3.14, 3.14, 3.15, 3.16]}, "next_atom_beyond_those_A": 3.79, "Voronoi_volume_A3": 15.8}, "nearest_atom_to_that_site_now_A": 1.6, "Cl_to_that_A": 1.6, "over_the_lowest_form_eV": {"r²SCAN": 0.64}}, {"form": "F", "Cl": {"height_A": 0.59, "neighbours_A": {"Mo": [2.37, 2.43, 2.47, 2.5, 2.59]}, "next_atom_beyond_those_A": 3.16, "Voronoi_volume_A3": 16.0, "from_the_nearest_Mo_site_A": 0.75, "Bader_charge_e": -0.84}, "emptiest_Mo_site_before_it_was_emptied": {"height_A": 1.19, "neighbours_A": {"Mo": [2.7, 2.7, 2.71, 2.71, 2.73, 2.73, 2.75, 2.8, 3.12, 3.14, 3.14, 3.15, 3.16]}, "next_atom_beyond_those_A": 3.8, "Voronoi_volume_A3": 15.8}, "nearest_atom_to_that_site_now_A": 2.57, "Cl_to_that_A": 3.29, "over_the_lowest_form_eV": {"r²SCAN": 1.25}}], "lowest_form_over_the_lowest_state_of_Cl_here_eV": {"r²SCAN": 1.33, "PBEsol": 1.62, "RPBE": 1.3}, "main_hops": [{"hop": 1, "between_forms": ["one that isn't listed", "A"], "atoms_that_move_A": [["Mo", 2.74], ["Cl", 1.13]], "Cl_at_the_top": {"height_A": 0.76, "neighbours_A": {"Mo": [2.43, 2.46, 2.5, 2.58, 2.6]}, "next_atom_beyond_those_A": 3.07, "Voronoi_volume_A3": 16.5, "Bader_charge_e": -0.81}, "top_over_the_lowest_form_eV": {"r²SCAN": 1.6}}, {"hop": 2, "between_forms": ["E", "A"], "atoms_that_move_A": [["Mo", 2.81], ["Cl", 1.37]], "Cl_at_the_top": {"height_A": 0.74, "neighbours_A": {"Mo": [2.43, 2.46, 2.51, 2.54, 2.57]}, "next_atom_beyond_those_A": 3.1, "Voronoi_volume_A3": 16.5, "Bader_charge_e": -0.82}, "top_over_its_two_ends_eV": {"r²SCAN": [1.01, 1.65]}, "top_over_the_lowest_form_eV": {"r²SCAN": 1.65}}, {"hop": 3, "between_forms": ["one that isn't listed", "one that isn't listed"], "atoms_that_move_A": [["Mo", 2.5], ["Cl", 1.01]], "Cl_at_the_top": {"height_A": 0.35, "neighbours_A": {"Mo": [2.39, 2.44, 2.47, 2.59]}, "next_atom_beyond_those_A": 2.95, "Voronoi_volume_A3": 17.7, "Bader_charge_e": -0.78}, "top_over_the_lowest_form_eV": {"r²SCAN": 1.95}}, {"hop": 4, "between_forms": ["F", "one that isn't listed"], "atoms_that_move_A": [["Mo", 2.45], ["Cl", 1.04]], "Cl_at_the_top": {"height_A": 0.7, "neighbours_A": {"Mo": [2.42, 2.45, 2.48, 2.55, 2.7]}, "next_atom_beyond_those_A": 3.02, "Voronoi_volume_A3": 16.6, "Bader_charge_e": -0.82}, "top_over_the_lowest_form_eV": {"r²SCAN": 1.95}}, {"hop": 5, "between_forms": ["D", "F"], "atoms_that_move_A": [["Mo", 2.68], ["Cl", 1.4]], "Cl_at_the_top": {"height_A": 0.31, "neighbours_A": {"Mo": [2.39, 2.44, 2.46, 2.59]}, "next_atom_beyond_those_A": 2.98, "Voronoi_volume_A3": 17.7, "Bader_charge_e": -0.78}, "top_over_its_two_ends_eV": {"r²SCAN": [1.73, 0.73]}, "top_over_the_lowest_form_eV": {"r²SCAN": 1.98}}, {"hop": 6, "between_forms": ["C", "one that isn't listed"], "atoms_that_move_A": [["Mo", 2.46], ["Cl", 1.01]], "Cl_at_the_top": {"height_A": 0.72, "neighbours_A": {"Mo": [2.43, 2.46, 2.46, 2.55, 2.77, 2.99]}, "next_atom_beyond_those_A": 3.09, "Voronoi_volume_A3": 16.6, "Bader_charge_e": -0.82}, "top_over_the_lowest_form_eV": {"r²SCAN": 1.98}}], "lowest_route_along_[1-12]": {"hops_in_a_repeat": 16, "repeat_A": {"[1-12]": 7.72, "[1-1-1]": 2.73}, "highest_hop": 6, "migration_barrier_eV": {"r²SCAN": 1.98, "PBEsol": 1.73, "RPBE": 1.72}}, "lowest_route_along_[1-1-1]": {"hops_in_a_repeat": 3, "repeat_A": {"[1-12]": 0.0, "[1-1-1]": 2.73}, "highest_hop": 2, "migration_barrier_eV": {"r²SCAN": 1.65, "PBEsol": 1.41, "RPBE": 1.44}}}, {"defect": "Cl as an interstitial, or on a site beside an interstitial Mo atom", "searched": {"PET-MAD": {"starts": 256, "forms": 84, "paths": 742}, "r²SCAN": {"forms": 10, "paths": 16, "further_tops_looked_at": 11}}, "forms": [{"form": "A", "Cl": {"height_A": 0.31, "neighbours_A": {"Mo": [2.18, 2.21, 2.23, 2.3, 2.36, 2.57]}, "next_atom_beyond_those_A": 3.03, "Voronoi_volume_A3": 11.8, "from_the_nearest_Mo_site_A": 1.67, "Bader_charge_e": -1.09}, "over_the_lowest_form_eV": {"r²SCAN": 0.0}}, {"form": "B", "Cl": {"height_A": 0.34, "neighbours_A": {"Mo": [2.18, 2.21, 2.23, 2.3, 2.35, 2.56]}, "next_atom_beyond_those_A": 3.03, "Voronoi_volume_A3": 11.8, "from_the_nearest_Mo_site_A": 1.67, "Bader_charge_e": -1.09}, "over_the_lowest_form_eV": {"r²SCAN": 0.02}}, {"form": "C", "Cl": {"height_A": 0.34, "neighbours_A": {"Mo": [2.18, 2.22, 2.23, 2.31, 2.33, 2.6]}, "next_atom_beyond_those_A": 3.03, "Voronoi_volume_A3": 11.8, "from_the_nearest_Mo_site_A": 1.67, "Bader_charge_e": -1.09}, "over_the_lowest_form_eV": {"r²SCAN": 0.07}}, {"form": "D", "Cl": {"height_A": 0.35, "neighbours_A": {"Mo": [2.18, 2.19, 2.25, 2.26, 2.4]}, "next_atom_beyond_those_A": 2.75, "Voronoi_volume_A3": 12.2, "from_the_nearest_Mo_site_A": 1.58, "Bader_charge_e": -1.04}, "over_the_lowest_form_eV": {"r²SCAN": 0.87}}, {"form": "E", "Cl": {"height_A": 0.35, "neighbours_A": {"Mo": [2.18, 2.19, 2.23, 2.27, 2.44]}, "next_atom_beyond_those_A": 2.8, "Voronoi_volume_A3": 12.4, "from_the_nearest_Mo_site_A": 1.57, "Bader_charge_e": -1.02}, "over_the_lowest_form_eV": {"r²SCAN": 1.07}}, {"form": "F", "Cl": {"height_A": 0.37, "neighbours_A": {"Mo": [2.18, 2.19, 2.23, 2.28, 2.43]}, "next_atom_beyond_those_A": 2.81, "Voronoi_volume_A3": 12.4, "from_the_nearest_Mo_site_A": 1.58, "Bader_charge_e": -1.02}, "over_the_lowest_form_eV": {"r²SCAN": 1.1}}], "lowest_form_over_the_lowest_state_of_Cl_here_eV": {"r²SCAN": 1.34, "PBEsol": 1.39, "RPBE": 1.4}, "main_hops": [{"hop": 1, "between_forms": ["one that isn't listed", "E"], "atoms_that_move_A": [["Cl", 1.06]], "Cl_at_the_top": {"height_A": 0.63, "neighbours_A": {"Mo": [2.2, 2.21, 2.21, 2.27]}, "next_atom_beyond_those_A": 2.55, "Voronoi_volume_A3": 12.8, "Bader_charge_e": -1.0}, "top_over_the_lowest_form_eV": {"r²SCAN": 1.2}}, {"hop": 2, "between_forms": ["F", "one that isn't listed"], "atoms_that_move_A": [["Cl", 1.04]], "Cl_at_the_top": {"height_A": 0.65, "neighbours_A": {"Mo": [2.2, 2.21, 2.21, 2.27]}, "next_atom_beyond_those_A": 2.56, "Voronoi_volume_A3": 12.8, "Bader_charge_e": -1.0}, "top_over_the_lowest_form_eV": {"r²SCAN": 1.23}}, {"hop": 3, "between_forms": ["E", "C"], "atoms_that_move_A": [["Cl", 1.45]], "Cl_at_the_top": {"height_A": 0.12, "neighbours_A": {"Mo": [2.17, 2.17, 2.23, 2.32, 2.33, 2.7]}, "next_atom_beyond_those_A": 3.23, "Voronoi_volume_A3": 12.2, "Bader_charge_e": -1.04}, "top_over_its_two_ends_eV": {"r²SCAN": [0.16, 1.17]}, "top_over_the_lowest_form_eV": {"r²SCAN": 1.24}}, {"hop": 4, "between_forms": ["F", "one that isn't listed"], "atoms_that_move_A": [["Cl", 1.42]], "Cl_at_the_top": {"height_A": 0.14, "neighbours_A": {"Mo": [2.17, 2.17, 2.23, 2.32, 2.33, 2.68]}, "next_atom_beyond_those_A": 3.24, "Voronoi_volume_A3": 12.2, "Bader_charge_e": -1.04}, "top_over_the_lowest_form_eV": {"r²SCAN": 1.24}}, {"hop": 5, "between_forms": ["D", "F"], "atoms_that_move_A": [["Cl", 1.34], ["Mo", 1.01], ["Mo", 1.0]], "Cl_at_the_top": {"height_A": 0.0, "neighbours_A": {"Mo": [2.17, 2.18, 2.21, 2.23]}, "next_atom_beyond_those_A": 2.71, "Voronoi_volume_A3": 12.7, "Bader_charge_e": -1.0}, "top_over_its_two_ends_eV": {"r²SCAN": [0.4, 0.18]}, "top_over_the_lowest_form_eV": {"r²SCAN": 1.27}}], "lowest_route_along_[1-12]": {"hops_in_a_repeat": 10, "repeat_A": {"[1-12]": 7.72, "[1-1-1]": 0.0}, "highest_hop": 3, "migration_barrier_eV": {"r²SCAN": 1.24, "PBEsol": 1.28, "RPBE": 1.16}}, "lowest_route_along_[1-1-1]": {"hops_in_a_repeat": 3, "repeat_A": {"[1-12]": 0.0, "[1-1-1]": 2.73}, "highest_hop": 5, "migration_barrier_eV": {"r²SCAN": 1.27, "PBEsol": 1.33, "RPBE": 1.17}}}], "result": {"in the perfect crystal": {"carried_in_r²SCAN_by": "Cl as an interstitial, or on a site beside an interstitial Mo atom", "activation_energy_eV": {"r²SCAN": 3.07, "PBEsol": 3.16, "RPBE": 2.99}}, "along [1-12]": {"carried_in_r²SCAN_by": "Cl as an interstitial, or on a site beside an interstitial Mo atom", "activation_energy_eV": {"r²SCAN": 2.57, "PBEsol": 2.67, "RPBE": 2.56}}, "along [1-1-1]": {"carried_in_r²SCAN_by": "Cl as an interstitial, or on a site beside an interstitial Mo atom", "activation_energy_eV": {"r²SCAN": 2.61, "PBEsol": 2.72, "RPBE": 2.58}}, "segregation_energy_eV_negative_if_bound": {"r²SCAN": -0.61, "PBEsol": -0.5, "RPBE": -0.53}, "easiest_top_over_the_lowest_state_in_the_perfect_crystal_eV": {"r²SCAN": 1.96, "PBEsol": 2.17, "RPBE": 2.03}, "easiest_direction_less_the_perfect_crystal_eV": {"r²SCAN": -0.49, "PBEsol": -0.5, "RPBE": -0.43}, "agreement": "The methods agree on the sign. In r²SCAN, PBEsol and RPBE the activation energy is lower along the boundary. They span 0.07 eV, or 14% of the largest.", "with_the_segregation_energy_counted": {"about": "That difference plus the segregation energy is the change in the activation energy of the flux of Cl, while it's dilute and in equilibrium with the perfect crystal. A strongly bound one soon fills its sites, and then gains less.", "easiest_direction_less_the_perfect_crystal_eV": {"r²SCAN": -1.11, "PBEsol": -1.0, "RPBE": -0.96}, "agreement": "The methods agree on the sign. In r²SCAN, PBEsol and RPBE that flux has a lower activation energy along the boundary. They span 0.15 eV, or 14% of the largest."}, "log10_rates": {"about": "The common logarithm of (kT/h) exp(−E/kT), per second, with that activation energy as E. The prefactor is assumed, and entropies and correlation are left out, so it may be off by a few powers of ten.", "at_100_C": {"easiest direction": {"r²SCAN": -21.8, "PBEsol": -23.2, "RPBE": -21.7, "spread": 1.5}, "perfect crystal": {"r²SCAN": -28.6, "PBEsol": -29.8, "RPBE": -27.5, "spread": 2.3}}, "at_400_C": {"easiest direction": {"r²SCAN": -6.1, "PBEsol": -6.8, "RPBE": -6.0, "spread": 0.8}, "perfect crystal": {"r²SCAN": -9.8, "PBEsol": -10.5, "RPBE": -9.2, "spread": 1.3}}}}, "structures": {"of": "Cl as an interstitial, or on a site beside an interstitial Mo atom, at the boundary, relaxed in r²SCAN", "cell_A": [[7.7178, 5.4573, 0.0], [-7.7178, 5.4573, 0.0], [-1.2939, -1.0299, 29.1011]], "boundary_at_z_A": 14.55, "symbols": "Mo Mo Mo Mo Mo Mo Mo Mo Mo Mo Mo Mo Mo Mo Mo Mo Mo Mo Mo Mo Mo Mo Mo Mo Mo Mo Mo Mo Mo Mo Mo Mo Mo Mo Mo Mo Mo Mo Mo Mo Mo Mo Mo Mo Mo Mo Mo Mo Mo Mo Mo Mo Mo Mo Mo Mo Mo Mo Mo Mo Mo Mo Mo Mo Mo Mo Mo Mo Mo Mo Mo Mo Mo Mo Mo Mo Mo Mo Mo Mo Mo Mo Mo Mo Mo Mo Mo Mo Mo Mo Mo Mo Mo Mo Mo Mo Mo Mo Mo Mo Mo Mo Mo Mo Mo Mo Mo Mo Mo Mo Mo Mo Mo Mo Mo Mo Mo Mo Mo Mo Mo Mo Mo Mo Mo Mo Mo Mo Mo Mo Mo Mo Mo Mo Mo Mo Mo Mo Mo Mo Mo Mo Mo Mo Mo Mo Mo Mo Mo Mo Mo Mo Mo Mo Mo Mo Cl", "lowest_form_A": [[3.86, 1.38, 0.01], [6.44, 2.28, 0.08], [1.28, 0.44, 0.08], [3.84, 1.32, 26.81], [1.29, -0.52, 26.82], [6.42, 0.38, 26.88], [3.86, 4.11, 0.01], [6.44, 5.01, 0.08], [1.28, 3.16, 0.08], [3.84, 4.05, 26.81], [1.29, 2.2, 26.82], [6.42, 3.11, 26.88], [3.86, 6.83, 0.01], [6.44, 7.74, 0.08], [1.28, 5.89, 0.08], [3.84, 6.77, 26.81], [1.29, 4.93, 26.82], [6.42, 5.84, 26.88], [3.86, 9.56, 0.01], [6.44, 10.47, 0.08], [1.28, 8.62, 0.08], [3.84, 9.5, 26.81], [1.29, 7.66, 26.82], [6.42, 8.56, 26.88], [5.14, 0.46, 2.26], [2.57, 2.29, 2.26], [-0.0, 1.37, 2.28], [3.85, 1.38, 4.47], [1.28, 0.47, 4.48], [6.42, 2.29, 4.48], [5.13, 0.48, 6.7], [-0.02, 1.39, 6.7], [2.56, 2.3, 6.7], [1.26, 0.48, 8.91], [6.41, 2.31, 8.93], [3.84, 1.39, 8.92], [-0.04, 1.4, 11.13], [2.5, 2.34, 11.05], [5.12, 0.5, 11.14], [6.69, -0.6, 13.27], [1.19, 0.45, 13.36], [3.47, 1.63, 13.24], [0.01, 1.28, 15.7], [5.2, -0.73, 15.96], [2.56, 0.35, 15.76], [6.43, 0.38, 18.0], [1.29, -0.54, 17.95], [3.86, 1.26, 17.98], [0.0, 1.27, 20.19], [2.57, 0.36, 20.2], [5.14, -0.54, 20.2], [1.28, -0.54, 22.41], [3.86, 1.29, 22.42], [6.43, 0.38, 22.42], [2.56, 0.39, 24.62], [-0.01, 1.3, 24.63], [5.14, -0.53, 24.63], [5.14, 3.19, 2.26], [2.57, 5.01, 2.26], [-0.0, 4.1, 2.27], [3.85, 4.11, 4.47], [1.28, 3.2, 4.48], [6.42, 5.02, 4.48], [5.13, 3.21, 6.7], [-0.02, 4.12, 6.7], [2.56, 5.03, 6.7], [1.26, 3.22, 8.89], [6.41, 5.03, 8.93], [3.85, 4.13, 8.91], [0.01, 4.11, 11.07], [2.56, 5.06, 11.15], [5.11, 3.22, 11.14], [6.48, 2.41, 13.32], [1.25, 3.21, 13.38], [3.85, 4.22, 13.42], [0.05, 3.98, 15.76], [5.09, 2.33, 15.85], [2.55, 3.1, 15.78], [6.43, 3.1, 17.98], [1.29, 2.18, 17.99], [3.85, 4.01, 18.0], [-0.0, 4.01, 20.19], [2.57, 3.09, 20.19], [5.14, 2.19, 20.2], [1.28, 2.19, 22.42], [3.86, 4.02, 22.42], [6.43, 3.11, 22.42], [2.57, 3.11, 24.62], [-0.01, 4.03, 24.63], [5.14, 2.2, 24.63], [5.14, 5.92, 2.26], [2.57, 7.74, 2.26], [-0.0, 6.83, 2.28], [3.85, 6.84, 4.48], [1.28, 5.93, 4.48], [6.42, 7.75, 4.48], [5.13, 5.94, 6.7], [-0.01, 6.85, 6.7], [2.56, 7.76, 6.7], [1.27, 5.96, 8.91], [6.4, 7.76, 8.91], [3.84, 6.86, 8.93], [-0.02, 6.86, 11.15], [2.56, 7.79, 11.15], [5.12, 5.95, 11.14], [6.42, 5.06, 13.36], [1.32, 5.98, 13.37], [3.85, 6.88, 13.43], [0.02, 6.72, 15.72], [5.13, 4.94, 15.76], [2.57, 5.81, 15.77], [6.44, 5.82, 17.97], [1.28, 4.92, 17.99], [3.86, 6.72, 17.98], [-0.0, 6.74, 20.19], [2.56, 5.83, 20.2], [5.14, 4.92, 20.19], [1.28, 4.92, 22.42], [3.86, 6.74, 22.42], [6.43, 5.83, 22.42], [2.56, 5.84, 24.62], [-0.01, 6.75, 24.63], [5.14, 4.93, 24.63], [5.14, 8.65, 2.26], [2.57, 10.47, 2.26], [-0.0, 9.56, 2.28], [3.85, 9.57, 4.47], [1.28, 8.65, 4.48], [6.42, 10.48, 4.48], [5.13, 8.67, 6.7], [-0.02, 9.57, 6.7], [2.56, 10.48, 6.7], [1.27, 8.67, 8.93], [6.41, 10.5, 8.92], [3.84, 9.58, 8.94], [-0.02, 9.59, 11.13], [2.55, 10.5, 11.15], [5.12, 8.68, 11.16], [6.42, 7.73, 13.37], [1.28, 8.68, 13.38], [3.83, 9.56, 13.43], [-0.01, 9.46, 15.69], [5.14, 7.6, 15.77], [2.58, 8.53, 15.76], [6.46, 8.51, 18.02], [1.27, 7.64, 17.95], [3.83, 9.43, 18.02], [-0.0, 9.46, 20.19], [2.56, 8.55, 20.2], [5.14, 7.64, 20.2], [1.28, 7.65, 22.42], [3.85, 9.47, 22.42], [6.43, 8.56, 22.42], [2.57, 8.57, 24.62], [-0.01, 9.48, 24.63], [5.14, 7.66, 24.63], [5.17, 0.68, 14.24]], "top_of_the_easiest_route_A": [[3.86, 1.38, 0.01], [6.44, 2.28, 0.08], [1.28, 0.44, 0.08], [3.84, 1.32, 26.81], [1.29, -0.52, 26.82], [6.42, 0.38, 26.88], [3.86, 4.11, 0.01], [6.44, 5.01, 0.08], [1.28, 3.16, 0.08], [3.84, 4.05, 26.81], [1.29, 2.2, 26.82], [6.42, 3.11, 26.88], [3.86, 6.83, 0.01], [6.44, 7.74, 0.08], [1.28, 5.89, 0.08], [3.84, 6.77, 26.81], [1.29, 4.93, 26.82], [6.42, 5.84, 26.88], [3.86, 9.56, 0.01], [6.44, 10.47, 0.08], [1.28, 8.62, 0.08], [3.84, 9.5, 26.81], [1.29, 7.66, 26.82], [6.42, 8.56, 26.88], [5.15, 0.41, 2.26], [2.58, 2.24, 2.26], [0.0, 1.32, 2.27], [3.87, 1.29, 4.47], [1.29, 0.37, 4.48], [6.44, 2.2, 4.47], [5.16, 0.34, 6.69], [0.01, 1.25, 6.7], [2.59, 2.16, 6.7], [1.3, 0.3, 8.91], [6.45, 2.12, 8.9], [3.86, 1.2, 8.9], [2.59, 2.08, 11.14], [5.17, 0.27, 11.14], [6.47, -0.63, 13.37], [1.54, 0.1, 13.27], [3.92, 1.2, 13.4], [0.06, 1.77, 16.08], [5.17, -0.3, 15.75], [2.65, 0.58, 15.77], [6.47, 0.56, 17.98], [1.33, -0.35, 17.98], [3.92, 1.47, 17.98], [0.03, 1.43, 20.21], [2.61, 0.51, 20.21], [5.17, -0.38, 20.2], [1.3, -0.44, 22.42], [3.88, 1.39, 22.42], [6.45, 0.48, 22.43], [2.58, 0.44, 24.62], [0.01, 1.35, 24.63], [5.16, -0.48, 24.63], [5.15, 3.14, 2.26], [2.58, 4.96, 2.26], [0.0, 4.05, 2.27], [3.87, 4.02, 4.47], [1.29, 3.1, 4.47], [6.44, 4.92, 4.48], [5.15, 3.06, 6.69], [0.01, 3.98, 6.7], [2.58, 4.88, 6.69], [1.3, 3.02, 8.93], [6.44, 4.84, 8.9], [3.87, 3.94, 8.92], [0.03, 3.91, 11.14], [2.59, 4.82, 11.14], [5.12, 2.95, 11.07], [6.46, 2.0, 13.36], [1.32, 2.98, 13.38], [3.8, 3.89, 13.4], [0.03, 4.27, 15.73], [5.18, 2.43, 15.73], [2.63, 3.31, 15.76], [6.48, 3.27, 17.97], [1.39, 2.41, 18.08], [3.92, 4.2, 17.96], [0.03, 4.17, 20.21], [2.62, 3.25, 20.22], [5.19, 2.34, 20.19], [1.3, 2.29, 22.42], [3.88, 4.12, 22.42], [6.45, 3.2, 22.42], [2.58, 3.17, 24.62], [0.01, 4.08, 24.63], [5.16, 2.25, 24.63], [5.15, 5.87, 2.26], [2.58, 7.69, 2.26], [0.0, 6.78, 2.27], [3.87, 6.74, 4.47], [1.3, 5.83, 4.48], [6.44, 7.66, 4.48], [5.16, 5.8, 6.7], [0.01, 6.7, 6.69], [2.59, 7.61, 6.69], [1.3, 5.76, 8.92], [6.45, 7.58, 8.92], [3.87, 6.67, 8.91], [0.02, 6.62, 11.12], [2.6, 7.54, 11.14], [5.15, 5.74, 11.12], [6.26, 4.53, 13.15], [1.32, 5.66, 13.37], [3.88, 6.66, 13.41], [0.05, 6.9, 15.72], [5.16, 5.16, 15.78], [2.63, 6.02, 15.74], [6.47, 6.0, 18.03], [1.33, 5.11, 17.98], [3.9, 6.93, 17.98], [0.04, 6.89, 20.19], [2.61, 5.97, 20.2], [5.18, 5.07, 20.19], [1.3, 5.03, 22.42], [3.88, 6.85, 22.42], [6.45, 5.93, 22.43], [2.58, 5.9, 24.62], [0.01, 6.81, 24.63], [5.16, 4.98, 24.63], [5.15, 8.6, 2.26], [2.58, 10.42, 2.26], [0.0, 9.51, 2.27], [3.87, 9.47, 4.47], [1.3, 8.56, 4.47], [6.44, 10.38, 4.47], [5.16, 8.52, 6.7], [0.01, 9.43, 6.69], [2.58, 10.34, 6.69], [1.3, 8.48, 8.91], [6.45, 10.31, 8.91], [3.88, 9.4, 8.9], [0.04, 9.33, 11.1], [2.63, 10.26, 11.09], [5.17, 8.47, 11.13], [6.4, 7.68, 13.32], [1.32, 8.34, 13.34], [3.91, 9.38, 13.42], [0.11, 9.5, 15.76], [5.13, 7.91, 15.78], [2.63, 8.74, 15.73], [6.43, 8.79, 18.04], [1.34, 7.81, 17.98], [3.89, 9.65, 17.99], [0.04, 9.61, 20.19], [2.61, 8.71, 20.2], [5.18, 7.8, 20.2], [1.3, 7.75, 22.42], [3.88, 9.57, 22.42], [6.45, 8.66, 22.43], [2.58, 8.62, 24.62], [0.01, 9.53, 24.63], [5.16, 7.71, 24.63], [0.01, 1.16, 11.12], [-0.34, 0.42, 14.43]]}, "notes_on_the_results": {"doubts": ["For Cl as an interstitial, or on a site beside an interstitial Mo atom, at the boundary: at its highest point along [1-12] the two sides have sheared by 0.4 Å, which one defect couldn't do to a wide boundary, so that barrier may depend on the cell's width."]}, "run_times": ["search for forms and paths on the learned potential PET-MAD, 29 runs (127 to 157 atoms): 2 to 2,077 s each on 8 vCPUs (AMD EPYC, Intel Xeon).", "search for forms and paths on the learned potential PET-MAD, 2 runs (155 to 157 atoms): 4,048 to 6,793 s each on 16 vCPUs (AMD EPYC).", "r²SCAN relaxations of forms, paths and saddles in the DFT code, 97 runs (128 to 157 atoms): 185 to 5,838 s each on 8 vCPUs (AMD EPYC, AMD EPYC 9755, Intel Xeon).", "r²SCAN single point, with a search for lower electronic states, in the DFT code, 17 runs (155 to 157 atoms): 56 to 79 s each on one H100.", "PBEsol stresses of the perfect crystal, for its lattice, in the DFT code (1 atoms): 5 s on 16 vCPUs (AMD EPYC).", "PBEsol single point, with a search for lower electronic states, in the DFT code, 15 runs (155 to 157 atoms): 27 to 48 s each on one H100.", "RPBE stresses of the perfect crystal, for its lattice, in the DFT code (1 atoms): 4 s on 16 vCPUs (AMD EPYC).", "RPBE single point, with a search for lower electronic states, in the DFT code, 15 runs (155 to 157 atoms): 27 to 50 s each on one H100.", "r²SCAN single point, with a search for lower electronic states, in the DFT code, 13 runs (128 to 155 atoms): 265 to 1,970 s each on 16 vCPUs (AMD EPYC, AMD EPYC 9755, Intel Xeon, Intel Xeon 6975P-C).", "r²SCAN relaxations of forms, paths and saddles in the DFT code, in which at least one calculation stopped for want of memory: 3,253 s on 8 vCPUs (Intel Xeon).", "r²SCAN relaxations of forms, paths and saddles in the DFT code (157 atoms): 1,609 s on 16 vCPUs (AMD EPYC).", "r²SCAN single point, with a search for lower electronic states, in the DFT code (156 atoms): 59 s on one H200.", "PBEsol single point, with a search for lower electronic states, in the DFT code, 3 runs (128 to 129 atoms): 278 to 486 s each on 16 vCPUs (Intel Xeon).", "RPBE single point, with a search for lower electronic states, in the DFT code, 3 runs (128 to 129 atoms): 209 to 418 s each on 16 vCPUs (AMD EPYC, Intel Xeon, Intel Xeon 6975P-C).", "PBEsol single point, with a search for lower electronic states, in the DFT code (128 atoms): 24 s on one H200.", "RPBE single point, with a search for lower electronic states, in the DFT code (128 atoms): 18 s on one H200."]}